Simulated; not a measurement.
{"reaction": "HfI4 + CH3CH(CH3)OH → Hf(CH3CH(CH3)O)I3 + HI", "what": "Protolysis in the gas: the CH3CH(CH3)O of CH3CH(CH3)OH takes the place of I on Hf, and that leaves with its H.", "abbreviations": {"CH3CH(CH3)O": "isopropoxide"}, "about": "One reaction of two uncharged molecules in the gas. The first is a precursor for atomic layer or chemical vapour deposition, a fragment of one or the product of its earlier exchanges, and the other a co-reactant, etchant, by-product or radical that it may meet. Such reactions run where doses overlap, and are only analogues of those on a surface. The reaction was listed by rule, so the same pair may react faster in another way, and its molecules may never have been made. Each is taken as a monomer, though some, such as BH3 and many of Al's, dimerise. Formulas show which atoms are joined, and no multiple bonds.", "method": {"program": "PySCF 2.15.1, in Gaussian basis sets with density fitting. Elements beyond Kr have scalar-relativistic core potentials, and lighter ones no relativity.", "search": "The learned potential OrbMol-v2 searched each molecule's shapes, conformers and spins. It sought the path from random guesses with the bonds half made, and by drawing the free molecules together, and followed each saddle down on both sides. Isomers of one complex are taken to interconvert freely.", "structures": "The lowest few forms of each molecule and the lowest path's saddles were relaxed in ωB97X-D3(BJ), in def2-TZVP with def2-SVP on C and H. So were that path's intermediates, and the reactants' complex and the deepest one where the potential binds them by over 34 kJ/mol, in one whole spin. That functional also gave the harmonic vibrations (by finite differences), the dipoles, the Mayer bond orders and the Hirshfeld charges, whose free atoms are spherical, spin-restricted Hartree–Fock ones.", "energies": "Single points on those structures in def2-TZVPD, with no counterpoise correction. ωB97M-V is the main method, and each molecule has the spin that is lowest in it. Open shells are unrestricted, and so is a singlet saddle, pair's complex or molecule with a partly filled d shell, where ωB97X-D3(BJ) finds that lower. Those states were tested for stability only in that functional, from which the others start. The d⁰ molecules of Cr, Ru and Os were tested too, unless a doubt says otherwise, but are taken as open shells only where all four functionals prefer that by 8 kJ/mol or more, since exact exchange favours it. Other singlet molecules are restricted and untested. r²SCAN has no exact exchange, and usually puts barriers too low. Spin–orbit coupling is left out, but for the levels of free O, OH and halogen atoms, which are from separate first-order PBE0 runs in our DFT code.", "thermal_terms": "Ideal gases at 1 bar, of rigid rotors with unscaled harmonic vibrations, each in one conformer. The entropy of modes under about 100 cm⁻¹ is damped by Grimme's formula. All the methods share these terms.", "rates": "Transition-state theory from the free reactants over each saddle, with Eckart's tunnelling. That is in series with their meeting, as hard spheres 5 Å across, and with the products' parting, by detailed balance with such a meeting (or for a single product, with its falling apart at kT/h). They're forward rates, in the limit of high pressure, with any complex in a steady state. An error of 10 kJ/mol changes one eightfold at 300 °C. The shared entropies' error can be tenfold too, and isn't in the spread."}, "known_errors": ["Against measurements on small molecules, ωB97M-V missed three of our five marks. Its reaction enthalpies are off by 7 kJ/mol on average (8%) in 27 cases with no transition metal, which passed, and by 20 (24%) in 14 with one, which missed. Its 16 rates of abstraction are off threefold on average, which passed. Its 12 other rates are off twentyfold, and their changes between like cases by 106%, which missed. The worst are its only two of transition metals: Ti(NMe2)4 with NH3 is ten million times too slow, for no known reason, and Fe(CO)4 with H2, which changes spin, 20,000 times too fast. Its 20 activation energies are off by 7 kJ/mol (42%), which missed. In that order CCSD(T), which lacks that Ti case, is off by 6%, 16%, elevenfold, eightfold and 21%. Four more cases have no calculated rate. Nearly all the rates are of silanes and germanes, and none is of Mo, W, Ru, Rh or Ir, nor of an exchange between centres, a silylation, an addition to an oxo or a transfer of O.", "In 47 random cases with a rate, most of them small, a separate search from other random starts gave one over ten times higher in 1 (2%), by 300,000 times, and over ten times lower in 2.", "DFT refines only the potential's lowest saddle for a stage, unless that fails. "], "molecules": {"HfI4": {"spin": "singlet", "reacting_bonds": ["Hf–I 2.64 Å, order 1.26"], "charges_e": ["Hf +0.39"], "dipole_D": 0.0, "symmetry_number": 12}, "CH3CH(CH3)OH": {"spin": "singlet", "reacting_bonds": ["H–O 0.96 Å, order 0.98"], "dipole_D": 1.7, "symmetry_number": 1}, "Hf(CH3CH(CH3)O)I3": {"spin": "singlet", "reacting_bonds": ["Hf–O 1.86 Å, order 1.24"], "charges_e": ["Hf +0.51"], "dipole_D": 3.6, "symmetry_number": 1}, "HI": {"spin": "singlet", "reacting_bonds": ["H–I 1.61 Å, order 0.99"], "dipole_D": 0.51, "symmetry_number": 1}}, "reaction_enthalpy_at_298_K_kJ_mol": {"ωB97M-V": -37.5, "PW6B95-D3(BJ)": -25.1, "PBE0-D3(BJ)": -23.9, "r²SCAN-D4": -31.8, "range": "13.6 kJ/mol, 46% of their mean size", "signs": "agree"}, "of_which_zero_point_kJ_mol": -13.1, "reaction_entropy_at_298_K_J_mol_K": -0.7, "ωB97M-V_reaction_free_energy_at_1_bar_kJ_mol": {"100 °C": -36.8, "200 °C": -36.1, "300 °C": -35.6, "400 °C": -35.0}, "paths": [{"whole_spin": "singlet", "tries": 176, "path": "The lowest found. A lower one may exist.", "stages": [{"imaginary_mode_cm-1": "543i", "enthalpy_over_the_free_reactants_at_298_K_kJ_mol": {"ωB97M-V": -8.7, "PW6B95-D3(BJ)": -3.6, "PBE0-D3(BJ)": -7.7, "r²SCAN-D4": -11.6, "range": "8.0 kJ/mol, of values near zero", "signs": "agree"}, "of_which_zero_point_kJ_mol": -13.9, "entropy_at_298_K_J_mol_K": -164.2, "parting": ["Hf–I 3.11 Å, order 0.39", "H–O 1.50 Å, order 0.15"], "forming": ["Hf–O 1.97 Å, order 0.92", "H–I 1.72 Å, order 0.75"], "charge_on_the_first_reactants_atoms_e": -0.02, "structure_Å": "Hf 0.00 0.00 0.00; I -2.28 -1.14 0.81; I -0.96 1.86 -1.66; I 1.55 -1.37 -1.69; I 1.40 -1.50 2.34; C 1.65 3.05 2.65; H 0.73 2.93 3.25; H 2.44 2.43 3.10; H 1.96 4.10 2.70; C 1.40 2.65 1.20; H 0.60 3.27 0.77; C 2.64 2.73 0.33; H 2.41 2.43 -0.70; H 3.44 2.07 0.72; H 3.03 3.76 0.31; O 0.91 1.29 1.18; H 1.41 0.20 2.07"}], "lowest_complexes_found": [{"what": "the reactants' complex", "enthalpy_over_the_free_reactants_at_298_K_kJ_mol": {"ωB97M-V": -89.5, "PW6B95-D3(BJ)": -83.6, "PBE0-D3(BJ)": -81.7, "r²SCAN-D4": -77.2, "range": "12.3 kJ/mol, 15% of their mean size", "signs": "agree"}, "entropy_at_298_K_J_mol_K": -165.5, "parting": ["Hf–I 2.72 Å, order 1.01", "H–O 0.97 Å, order 0.92"], "forming": ["Hf–O 2.26 Å, order 0.37", "H–I 2.77 Å, order 0.04"], "charge_on_the_first_reactants_atoms_e": -0.22}]}], "rates": {"°C": [100, 200, 300, 400], "log10_rate_constant_cm3_per_molecule_and_s": {"ωB97M-V": [-13.9, -14.1, -14.2, -14.3], "PW6B95-D3(BJ)": [-14.6, -14.7, -14.7, -14.6], "PBE0-D3(BJ)": [-14.1, -14.2, -14.3, -14.3], "r²SCAN-D4": [-13.5, -13.8, -13.9, -14.0], "range": [1.1, 0.9, 0.8, 0.6]}, "ωB97M-V_log10_chance_per_collision": [-4.4, -4.6, -4.8, -4.9], "ωB97M-V_limited_at_300_°C_by": "a saddle", "ωB97M-V_tunnelling_factor_at_the_highest_saddle": [1.0, 1.0, 1.0, 1.0]}, "run_times": ["search over shapes, conformers and spins, with the learned potential OrbMol-v2, 4 runs (2 to 15 atoms): 7 to 40 s each on 4 vCPUs (AMD EPYC, Intel Xeon).", "ωB97X-D3(BJ) relaxations and vibrations, and single points in four functionals, in PySCF, 2 runs (5 to 15 atoms): 308 to 2,026 s each on 8 vCPUs (AMD EPYC).", "ωB97X-D3(BJ) relaxations and vibrations, and single points in four functionals, in PySCF, 2 runs (2 to 12 atoms): 11 to 201 s each on 4 vCPUs (AMD EPYC).", "search for a reaction's path, with the learned potential OrbMol-v2, 2 runs (17 atoms): 342 to 551 s each on 16 vCPUs (AMD EPYC).", "ωB97X-D3(BJ) saddle search and vibrations, and single points in four functionals, in PySCF (17 atoms): 1,893 s on 16 vCPUs (AMD EPYC).", "ωB97X-D3(BJ) relaxation of a complex, its vibrations, and single points in four functionals, in PySCF (17 atoms): 2,260 s on 16 vCPUs (AMD EPYC)."]}